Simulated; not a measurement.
{"formula": "Pd3AgSb8", "space_group": "R-3", "property": "orbital make-up of the electronic states", "method": {"name": "r²SCAN, with Löwdin's projections of the states", "program": "our DFT code", "known_error": "In our tests on 61 crystals, our DFT code and VASP agreed within 0.05 eV on a centre and 1 point on a share nine times in ten, but another choice of orbitals often changes a share by 10 to 60% of itself, and typically moves a centre by 0.1 eV, or by 0.3 for an early metal's d and 0.7 for a metal's p."}, "notes": ["Our DFT code projects the states on free atoms' orbitals, made orthogonal by Löwdin's method, and our own script averages over energy, so counts and shares are approximate.", "A shell's centre is the mean energy of the middle 80% of its filled states, over all its element's atoms, and its marks are the means around their 10% and 90% points. Its count includes its share of the bonds, so a formally empty shell has one too.", "Energies are from the Fermi level, and states are counted down to −12 eV, or −17 for Sb 5s and Sb 5p. A shell may have gaps between its marks, so its centre is a mean and needn't be a level. Weight in a distant band can pull a mark far out, and the centre too.", "Densities of states are of both spins, and are converged to about 5%, except beside narrow peaks and in dips. Those at the Fermi level are averaged over about 0.1 eV, so beside a steep edge they take in its tail.", "The rest of the states lies in shells that aren't named, such as most elements' outer s, or in no orbital, as between the atoms. Most metals' empty p shells aren't projected on, so their neighbours' counts and shares take in part of that weight.", "These states are calculated without spin–orbit coupling, which would split Sb 5p."], "values": {"filled_shells": {"Pd 4d": {"electrons_per_atom": 9.2, "centre_eV": -3.9, "lower_mark_eV": -5.4, "upper_mark_eV": -2.6}, "Ag 4d": {"electrons_per_atom": 9.7, "centre_eV": -5.57, "lower_mark_eV": -6.1, "upper_mark_eV": -4.5}, "Sb 5s": {"electrons_per_atom": 1.7, "centre_eV": -9.32, "lower_mark_eV": -11.3, "upper_mark_eV": -3.9}, "Sb 5p": {"electrons_per_atom": 3.3, "centre_eV": -3.1, "lower_mark_eV": -6.7, "upper_mark_eV": -0.7}}, "states_at_the_fermi_level_per_eV_per_atom": 0.34, "mean_states_per_eV_per_atom_in_ranges_from_the_fermi_level": {"−1.5 to 0 eV": 0.47, "−0.3 to 0 eV": 0.28, "0 to 0.3 eV": 0.45, "0 to 1.5 eV": 0.4}, "shares_at_the_fermi_level_percent": {"Sb 5p": 70, "Pd 4d": 12, "Sb 5s": 10, "Ag 4d": 3, "the rest": 5}, "states_at_the_fermi_level_per_eV_per_atom_of_its_element": {"Pd 4d": 0.17, "Ag 4d": 0.11, "Sb 5s": 0.049, "Sb 5p": 0.36}}, "structure": {"cell": {"a": 9.302, "c": 11.421}, "sites": [["Pd", "9d", 0.5, 0, 0.5], ["Ag", "3b", 0, 0, 0.5], ["Sb", "6c", 0, 0, 0.1254], ["Sb", "18f", 0.0016, 0.2582, 0.6281]], "relaxed_in": "r²SCAN", "starting_structure": "a guess, made by putting other elements into another crystal's structure, and relaxing or resizing it with learned potentials"}, "ground_state": {"method": "r²SCAN", "program": "our DFT code", "energy_above_hull_meV_per_atom": 42, "magnetic_order": "none"}, "notes_on_the_results": {"notes": ["Within 1.5 eV of the Fermi level the density of states, per eV and atom and averaged over about 0.1 eV, is highest (0.70) at −0.90 eV. Within 1.5 eV of the Fermi level it is lowest (0.27) at −0.15 eV."]}, "run_times": {"this_property": ["Our DFT code, r²SCAN single point with density of states (12 atoms, 6×6×6 k-mesh, 10×10×10 k-mesh for the density of states): 54 s on 16 vCPUs (Intel Xeon)."]}}